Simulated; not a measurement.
{"formula": "La2ZnIn3", "space_group": "Cm", "property": "plasma frequency and Fermi velocity", "method": {"name": "r²SCAN", "program": "The DFT code and BoltzTraP2 26.3.1", "known_error": "In our tests on 28 metals, its plasma frequencies missed the measured ones by 13% in the median and were mostly too high, most of all in the magnets Fe and FeSn, at 1.7 and 2.6 times the measured."}, "notes": ["BoltzTraP2 interpolated the bands from 1014 irreducible k-points. The sums over the Fermi surface are at 300 K, without spin–orbit coupling. The plasma frequency is Drude's, unscreened. All electrons are taken to have one mean free path λ, which isn't calculated. Correlations that make electrons heavier are left out.", "These are the figures of the magnetic order that is given, and can change much with that order.", "The remaining notes are on the crystal's structure and ground state.", "r²SCAN can give a metal moments that are too large, or that the real one lacks, and can choose the wrong order."], "values": {"plasma_frequency_eV": 2.35, "rms_fermi_velocity_1e5_m_per_s": 4.14, "resistivity_times_mean_free_path_1e-16_ohm_m2": 39.9, "lowest_plasma_frequency_eV": 2.27, "highest_plasma_frequency_eV": 2.42, "resistivity_times_mean_free_path_along_best_axis_1e-16_ohm_m2": 35.2, "resistivity_times_mean_free_path_along_worst_axis_1e-16_ohm_m2": 44.3, "spin_polarisation_of_current_percent": 39}, "structure": {"cell": {"a": 11.519, "b": 4.872, "c": 7.902, "beta": 133.3}, "sites": [["La", "2a", 0, 0, 0], ["La", "2a", 0.0668, 0, 0.5656], ["Zn", "2a", 0.3638, 0, 0.5521], ["In", "2a", 0.3708, 0, 0.1722], ["In", "2a", 0.6818, 0, 0.9658], ["In", "2a", 0.707, 0, 0.4096]], "relaxed_in": "r²SCAN", "starting_structure": "a guess, made by putting other elements into another crystal's structure, and relaxing or resizing it with learned potentials"}, "ground_state": {"method": "r²SCAN", "program": "dft", "energy_above_hull_meV_per_atom": 13, "magnetic_order": "ferromagnetic"}, "notes_on_the_results": {"notes": ["The plasma frequency is 2.42 eV at 3° from c, 2.34 at 3° from the normal to the bc plane and 2.27 along b, with a root mean square of 2.35.", "The resistivity times λ is 35.2 × 10⁻¹⁶ Ω m² along c, 41.2 normal to the bc plane and 44.3 along b, with a harmonic mean of 39.9.", "The mean plasma frequency is 1.96 eV for the majority spin and 1.29 eV for the minority spin, which add in squares. In these sums the two spins have 0.21 and 0.12 states per eV and atom, with root-mean-square velocities of 4.36 and 3.75 × 10⁵ m/s. With one relaxation time, the current's spin polarisation is 39%, in favour of the majority spin."]}, "run_times": {"this_property": ["r²SCAN single point with band energies, 5 runs (6 atoms, 576 k-points, spin-polarised): from 32 s (bands at 137 k-points) to 67 s (bands at 1,014 k-points) on 16 vCPUs (AMD EPYC), summing to 3.9 min.", "BoltzTraP2, band interpolation and Boltzmann transport, 3 runs (6 atoms): from 5 s (9 bands, 137 irreducible k-points) to 10 s (10 bands, 1,014 irreducible k-points) on 4 vCPUs (AMD EPYC), summing to 21 s.", "Together these used 64 vCPU-minutes."]}}